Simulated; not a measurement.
{"material": "Pnnm RuSb₂(101) on Ia-3 Sc₂O₃(100)", "family": "junctions of semiconductors and insulators", "design": {"substrate": "Sc2O3", "film": "RuSb2", "fit": 1}, "method": "One abrupt interface between two stoichiometric slabs in vacuum, at 0 K, with the film strained to the substrate. Indices are on the axes of each space group's standard setting. Each crystal was relaxed beforehand in r²SCAN+rVV10 in VASP. The learned potential PET-MAD ranked its faces and endings, and with D3 chose the arrangement, and but for magnetic metals and some other magnets set the film's thinning and inner displacements and each slab's far face, which DFT holds as they are. r²SCAN+rVV10 in our DFT code (PAW, 480 eV, dipole correction) relaxed up to 6 Å on each side of the interface, and the same atoms of each slab alone, for up to three pairs of endings. The values are those of the pair with the highest work of separation less the cost of its two cuts, which is the potential's less what the bare slabs gain in DFT. Band edges are those of the unstrained bulk crystals in HSE06, plus any spin–orbit shift from r²SCAN in VASP, lined up by the atoms' potentials in each slab's middle, and followed to the interface along any field there.", "check_against_measurements": {"summary": "The valence offsets were compared with published measurements on 103 pairs, whatever face was measured, and the conduction offsets on 40, many of them derived from measured gaps. They were 0.91 and 0.93 eV off (root mean square). Half of the valence offsets were within 0.38 eV, but 19 missed by over 1 eV, and the worst by 3.9 eV. Sorted afterwards, those with a face that is said to be made neutral by a partly filled plane, or with a warning of a field, did no better than predicting no change, and those with a gap of over 6 eV were about 1.2 eV off. The work and the dipole are unchecked. About a fifth of the library was added after this comparison: most of its magnets, ordered alloys and semimetals, every crystal of over 24 atoms, and those with Pr, Nd or a noble gas.", "properties": {"valence offset": {"bar": "missed, with a mean error in a change of 0.92 eV, against a bar of 0.35 and 1.76 for predicting no change", "least_change_taken_as_resolved": "0.95 eV"}, "conduction offset": {"bar": "missed, with a mean error in a change of 0.70 eV, against a bar of 0.35 and 1.42 for predicting no change", "least_change_taken_as_resolved": "0.95 eV"}}}, "warnings": ["Only those faces of Sc₂O₃ that have small cells were tried, so it may have one of lower energy.", "Nothing tests how far the two crystals would react in time, or whether this interface could be grown. Other faces, endings or oxygen contents can give very different values."], "caution": "Some of these results are doubtful; see the notes after them.", "substrate": {"formula": "Sc2O3", "space_group": "Ia-3", "lattice_lengths_A": [9.841, 9.841, 9.841], "face": "(100)", "cells_in_the_ending": 1, "outer_planes_before_relaxing": "O, Sc₂ at 1.2 Å, Sc₂ at 1.5 Å, O₇ at 2.3 Å (the cut goes through a plane of O₈, and leaves it partly filled, with O)", "on_the_relaxed_bare_face": "each element's outermost atom lies at a depth of 0.0 Å for O and 1.2 Å for Sc", "hse06_gap_eV": 5.69, "r2scan_rvv10_gap_without_spin_orbit_coupling_eV": 4.42, "spin_orbit_coupling_included": false, "bare_ionisation_energy_eV": 6.22, "bare_electron_affinity_eV": 0.53}, "film": {"formula": "RuSb2", "space_group": "Pnnm", "lattice_lengths_A": [5.96, 6.696, 3.201], "face": "(101)", "cells_in_the_ending": 1, "outer_planes_before_relaxing": "Sb₂, Ru₂ at 0.5 Å, Sb₂ at 1.0 Å, Sb₂ at 2.8 Å", "on_the_relaxed_bare_face": "each element's outermost atom lies at a depth of 0.0 Å for Sb and 0.5 Å for Ru", "note": "The lattice lengths are the unstrained crystal's, and the bare levels the strained film's.", "hse06_gap_eV": 0.52, "r2scan_rvv10_gap_without_spin_orbit_coupling_eV": 0.17, "spin_orbit_coupling_included": true, "bare_ionisation_energy_eV": 4.97, "bare_electron_affinity_eV": 4.44}, "fit": "2 cells of RuSb₂(101) on 1 of Sc₂O₃(100), with [11-1] along [001], in 96.9 Å² and 256 atoms; the film is strained by +3.9% and +2.9% in the plane and −1.3% along its normal", "values": {"valence_offset_eV": 3.07, "conduction_offset_eV": -2.1, "work_of_separation_J_per_m2": 1.17, "shortest_distance_across_A": 2.1, "interface_dipole_eV": 1.82, "alignment": "straddling (type I), with the lower conduction edge in RuSb₂ and the higher valence edge in RuSb₂"}, "standard_errors": {}, "definitions": {"valence_offset_eV": "The film's valence edge less the substrate's.", "conduction_offset_eV": "The film's conduction edge less the substrate's.", "work_of_separation_J_per_m2": "The energy to part the interface into two relaxed slabs, with the film still strained.", "shortest_distance_across_A": "The shortest distance between an atom of the substrate and one of the film.", "interface_dipole_eV": "How far joining raises the film's levels against the substrate's, from where a common vacuum level puts them."}, "search": ["the learned potential PET-MAD, with D3's dispersion, relaxed 48 placings of 2 pairs of endings, and has a work of separation of 1.22 J/m² for this one", "Sc₂O₃ ends, before relaxing and in one cell of its face, in O, Sc₂ at 1.2 Å, Sc₂ at 1.5 Å, O₇ at 2.3 Å (the cut goes through a plane of O₈, and leaves it partly filled, with O)", "RuSb₂ ends, before relaxing and in one cell of its face, in Sb₂, Ru₂ at 0.5 Å, Sb₂ at 1.0 Å, Sb₂ at 2.8 Å"], "other_endings": ["in the same DFT with Sc₂O₃ ending in O₂, Sc₂ at 1.2 Å, Sc₂ at 1.5 Å, O₆ at 2.3 Å (the cut goes through a plane of O₈, and leaves it partly filled, with O₂), which ranks 0.08 J/m² behind: valence offset +3.23 eV, conduction offset −1.93 eV, dipole +0.30 eV and work of separation 0.98 J/m², with a bare ionisation energy of 7.90 eV for Sc₂O₃ and Ru–O nearest across (its joined cell's furthest atom, of O, moved 0.59 Å; less sure, for next to no gap in the joined cell and states deep in a bare slab's gap)"], "bonding": "shortest distance across 2.10 Å (Sb–O, the film's atom first); contacts within 1.17 times their covalent radii and 0.7 Å of both atoms' shortest: Sb–O 4.1 per nm² at 2.10–2.27 Å, Sb–Sc 7.2 per nm² at 2.89–3.30 Å, Ru–Sc 4.1 per nm² at 3.13–3.34 Å", "structure": {"cell_A": [[9.841, 0.0, 0.0], [0.0, 9.841, 0.0], [0.0, 0.0, 56.0]], "symbols": "O Sc Sc Sc Sc O O O O O O O O O O O Sc Sc Sc Sc Sc Sc Sc Sc O O O O O O O O O O O O Sc Sc Sc Sc Sc Sc Sc Sc O O O O O O O O O O O O Sc Sc Sc Sc Sc Sc Sc Sc O O O O O O O O O O O O Sc Sc Sc Sc Sc Sc Sc Sc O O O O O O O O O O O O Sc Sc Sc Sc Sc Sc Sc Sc O O O O O O O O O O O O Sc Sc Sc Sc Sc Sc Sc Sc O O O O O O O O O O O O Sc Sc Sc Sc Sc Sc Sc Sc O O O O O O O O O O O Sc Sc Sc Sc O Sb Sb Ru Ru Sb Sb Sb Sb Ru Ru Sb Sb Sb Sb Ru Ru Sb Sb Sb Sb Ru Ru Sb Sb Sb Sb Ru Ru Sb Sb Sb Sb Ru Ru Sb Sb Sb Sb Ru Ru Sb Sb Sb Sb Ru Ru Sb Sb Sb Sb Ru Ru Sb Sb Sb Sb Ru Ru Sb Sb Sb Sb Ru Ru Sb Sb Sb Sb Ru Ru Sb Sb Sb Sb Ru Ru Sb Sb Sb Sb Ru Ru Sb Sb Sb Sb Ru Ru Sb Sb Sb Sb Ru Ru Sb Sb", "substrate_atoms": 160, "positions_from_the_learned_potential_A": [[8.39, 6.14, 6.83], [4.57, 7.18, 8.02], [9.37, 7.32, 7.99], [2.41, 0.12, 8.35], [7.64, 4.93, 8.2], [1.34, 8.16, 8.54], [8.88, 3.5, 8.9], [6.15, 6.56, 8.81], [3.66, 1.53, 8.83], [3.5, 5.94, 8.93], [8.45, 8.69, 8.99], [6.58, 0.97, 9.02], [6.22, 3.91, 9.29], [1.18, 1.06, 9.44], [8.75, 6.11, 9.48], [3.91, 8.7, 9.04], [7.35, 7.49, 10.29], [7.42, 2.4, 10.0], [2.57, 2.32, 10.33], [2.43, 7.29, 10.22], [5.1, 0.45, 10.04], [9.69, 4.53, 10.39], [9.76, 9.53, 10.28], [5.03, 5.15, 10.23], [8.8, 1.18, 11.2], [3.89, 3.72, 11.17], [5.93, 8.7, 11.17], [1.1, 6.07, 11.14], [3.43, 1.04, 11.54], [1.53, 8.73, 11.45], [6.45, 6.02, 11.52], [8.31, 3.84, 11.58], [3.75, 6.43, 11.59], [6.11, 1.56, 11.6], [8.65, 8.36, 11.68], [1.2, 3.4, 11.5], [2.49, 4.91, 12.32], [7.33, 0.06, 12.33], [9.48, 2.44, 12.69], [0.35, 7.39, 12.68], [5.26, 7.39, 12.67], [4.62, 2.43, 12.68], [7.37, 4.92, 13.04], [2.47, 9.83, 13.02], [6.09, 3.4, 13.74], [3.75, 8.32, 13.74], [1.17, 1.52, 13.74], [8.67, 6.44, 13.74], [6.44, 8.78, 13.84], [8.32, 1.07, 13.84], [3.4, 3.85, 13.84], [1.52, 5.99, 13.84], [1.07, 8.67, 14.19], [5.99, 6.09, 14.19], [3.85, 1.17, 14.19], [8.78, 3.75, 14.19], [2.46, 2.46, 15.13], [2.46, 7.38, 15.13], [7.38, 7.38, 15.13], [7.38, 2.46, 15.13], [0.0, 5.27, 15.13], [4.92, 9.49, 15.13], [4.92, 4.57, 15.13], [0.0, 0.35, 15.13], [3.85, 6.09, 16.07], [8.78, 8.67, 16.07], [1.07, 3.75, 16.07], [5.99, 1.17, 16.07], [8.32, 5.99, 16.42], [6.44, 3.85, 16.42], [1.52, 1.07, 16.42], [3.4, 8.78, 16.42], [8.67, 1.52, 16.53], [1.17, 6.44, 16.53], [3.75, 3.4, 16.53], [6.09, 8.32, 16.53], [7.38, 0.0, 17.24], [2.46, 4.92, 17.24], [4.57, 7.38, 17.59], [5.27, 2.46, 17.59], [0.35, 2.46, 17.59], [9.49, 7.38, 17.59], [2.46, 0.0, 17.94], [7.38, 4.92, 17.94], [1.17, 8.32, 18.66], [8.67, 3.4, 18.66], [6.09, 6.44, 18.66], [3.75, 1.52, 18.66], [1.52, 3.85, 18.76], [3.4, 5.99, 18.76], [8.32, 8.78, 18.76], [6.44, 1.07, 18.76], [5.99, 3.75, 19.11], [1.07, 1.17, 19.11], [8.78, 6.09, 19.11], [3.85, 8.67, 19.11], [7.38, 7.38, 20.05], [7.38, 2.46, 20.05], [2.46, 2.46, 20.05], [2.46, 7.38, 20.05], [4.92, 0.35, 20.05], [0.0, 4.57, 20.05], [0.0, 9.49, 20.05], [4.92, 5.27, 20.05], [8.78, 1.17, 20.99], [3.85, 3.75, 20.99], [5.99, 8.67, 20.99], [1.07, 6.09, 20.99], [3.4, 1.07, 21.34], [1.52, 8.78, 21.34], [6.44, 5.99, 21.34], [8.32, 3.85, 21.34], [3.75, 6.44, 21.45], [6.09, 1.52, 21.45], [8.67, 8.32, 21.45], [1.17, 3.4, 21.45], [2.47, 4.91, 22.14], [7.37, 0.01, 22.14], [9.5, 2.45, 22.47], [0.36, 7.4, 22.51], [5.23, 7.4, 22.5], [4.57, 2.45, 22.48], [7.39, 4.95, 22.84], [2.49, 9.79, 22.85], [6.1, 3.45, 23.5], [3.73, 8.27, 23.72], [1.19, 1.45, 23.47], [8.68, 6.44, 23.72], [6.37, 8.82, 23.66], [8.31, 1.09, 23.64], [3.4, 3.82, 23.63], [1.54, 6.01, 23.67], [1.07, 8.65, 24.01], [5.99, 6.13, 24.0], [3.9, 1.12, 24.01], [8.8, 3.77, 24.03], [2.48, 2.34, 24.86], [2.43, 7.43, 25.14], [7.28, 7.56, 24.89], [7.36, 2.5, 24.86], [0.14, 5.26, 24.83], [4.82, 9.43, 25.14], [4.91, 4.64, 24.87], [0.0, 0.32, 24.9], [3.65, 5.94, 25.77], [8.68, 8.75, 25.77], [1.19, 3.77, 25.71], [6.01, 1.17, 25.95], [6.43, 3.9, 26.16], [1.38, 1.17, 26.16], [3.2, 8.92, 26.39], [8.61, 1.61, 26.27], [0.99, 6.33, 26.46], [3.77, 3.27, 26.26], [6.14, 8.37, 26.31], [7.44, 9.76, 26.91], [2.58, 4.79, 26.94], [5.35, 2.6, 27.19], [0.31, 2.5, 27.05], [0.93, 4.2, 28.31], [8.67, 0.87, 49.17], [2.29, 2.33, 49.17], [1.22, 9.79, 48.65], [6.29, 9.64, 48.65], [8.69, 3.77, 48.48], [5.19, 2.35, 48.47], [7.56, 9.63, 46.44], [1.21, 1.22, 46.44], [0.16, 8.56, 46.01], [0.13, 3.67, 46.01], [7.55, 2.62, 45.56], [8.96, 6.14, 45.56], [1.48, 3.61, 43.73], [0.11, 0.07, 43.73], [8.87, 7.46, 43.24], [8.88, 2.54, 43.24], [6.43, 1.48, 42.75], [7.8, 5.0, 42.74], [0.38, 2.51, 40.95], [8.85, 8.81, 40.94], [2.85, 1.44, 40.46], [7.77, 1.44, 40.46], [5.32, 0.38, 39.97], [6.7, 3.9, 39.96], [9.12, 1.4, 38.16], [7.74, 7.71, 38.16], [1.75, 0.34, 37.67], [6.67, 0.34, 37.67], [9.14, 4.2, 37.19], [5.6, 2.8, 37.18], [8.02, 0.3, 35.38], [1.72, 1.69, 35.38], [0.65, 9.08, 34.89], [0.65, 4.16, 34.89], [8.04, 3.09, 34.4], [4.5, 1.7, 34.39], [6.91, 9.01, 32.59], [0.58, 0.56, 32.61], [9.39, 8.0, 32.07], [9.43, 3.06, 32.1], [6.91, 1.99, 31.7], [8.35, 5.51, 31.63], [0.87, 2.59, 29.89], [9.2, 9.21, 29.65], [8.17, 6.74, 29.37], [8.15, 1.88, 29.41], [5.75, 0.65, 29.3], [7.3, 4.34, 28.85], [3.75, 5.79, 49.17], [7.21, 7.25, 49.17], [6.14, 4.86, 48.65], [1.37, 4.72, 48.65], [3.77, 8.69, 48.48], [0.27, 7.27, 48.47], [2.64, 4.71, 46.44], [6.13, 6.14, 46.44], [5.08, 3.63, 46.01], [5.05, 8.59, 46.01], [2.63, 7.55, 45.56], [4.04, 1.22, 45.56], [6.4, 8.53, 43.73], [5.03, 4.99, 43.73], [3.95, 2.54, 43.24], [3.96, 7.46, 43.24], [1.51, 6.4, 42.75], [2.88, 0.08, 42.74], [5.3, 7.43, 40.95], [3.93, 3.89, 40.94], [7.77, 6.36, 40.46], [2.85, 6.36, 40.46], [0.4, 5.3, 39.97], [1.78, 8.82, 39.96], [4.2, 6.32, 38.16], [2.82, 2.79, 38.16], [6.67, 5.26, 37.67], [1.75, 5.26, 37.67], [4.22, 9.12, 37.19], [0.68, 7.72, 37.18], [3.1, 5.22, 35.38], [6.64, 6.61, 35.38], [5.57, 4.16, 34.89], [5.57, 9.08, 34.89], [3.12, 8.01, 34.4], [9.42, 6.62, 34.39], [2.01, 4.14, 32.59], [5.53, 5.48, 32.58], [4.45, 3.08, 32.1], [4.47, 7.94, 32.14], [2.01, 6.93, 31.59], [3.37, 0.53, 31.68], [5.68, 7.66, 29.72], [4.26, 4.28, 29.69], [3.36, 1.73, 29.44], [3.17, 6.79, 29.33], [0.7, 6.28, 28.58], [2.68, 9.21, 28.36]], "relaxed_positions_A": [[8.39, 6.14, 6.83], [4.57, 7.18, 8.02], [9.37, 7.32, 7.99], [2.41, 0.12, 8.35], [7.64, 4.93, 8.2], [1.34, 8.16, 8.54], [8.88, 3.5, 8.9], [6.15, 6.56, 8.81], [3.66, 1.53, 8.83], [3.5, 5.94, 8.93], [8.45, 8.69, 8.99], [6.58, 0.97, 9.02], [6.22, 3.91, 9.29], [1.18, 1.06, 9.44], [8.75, 6.11, 9.48], [3.91, 8.7, 9.04], [7.35, 7.49, 10.29], [7.42, 2.4, 10.0], [2.57, 2.32, 10.33], [2.43, 7.29, 10.22], [5.1, 0.45, 10.04], [9.69, 4.53, 10.39], [9.76, 9.53, 10.28], [5.03, 5.15, 10.23], [8.8, 1.18, 11.2], [3.89, 3.72, 11.17], [5.93, 8.7, 11.17], [1.1, 6.07, 11.14], [3.43, 1.04, 11.54], [1.53, 8.73, 11.45], [6.45, 6.02, 11.52], [8.31, 3.84, 11.58], [3.75, 6.43, 11.59], [6.11, 1.56, 11.6], [8.65, 8.36, 11.68], [1.2, 3.4, 11.5], [2.49, 4.91, 12.32], [7.33, 0.06, 12.33], [9.48, 2.44, 12.69], [0.35, 7.39, 12.68], [5.26, 7.39, 12.67], [4.62, 2.43, 12.68], [7.37, 4.92, 13.04], [2.47, 9.83, 13.02], [6.09, 3.4, 13.74], [3.75, 8.32, 13.74], [1.17, 1.52, 13.74], [8.67, 6.44, 13.74], [6.44, 8.78, 13.84], [8.32, 1.07, 13.84], [3.4, 3.85, 13.84], [1.52, 5.99, 13.84], [1.07, 8.67, 14.19], [5.99, 6.09, 14.19], [3.85, 1.17, 14.19], [8.78, 3.75, 14.19], [2.46, 2.46, 15.13], [2.46, 7.38, 15.13], [7.38, 7.38, 15.13], [7.38, 2.46, 15.13], [0.0, 5.27, 15.13], [4.92, 9.49, 15.13], [4.92, 4.57, 15.13], [0.0, 0.35, 15.13], [3.85, 6.09, 16.07], [8.78, 8.67, 16.07], [1.07, 3.75, 16.07], [5.99, 1.17, 16.07], [8.32, 5.99, 16.42], [6.44, 3.85, 16.42], [1.52, 1.07, 16.42], [3.4, 8.78, 16.42], [8.67, 1.52, 16.53], [1.17, 6.44, 16.53], [3.75, 3.4, 16.53], [6.09, 8.32, 16.53], [7.38, 0.0, 17.24], [2.46, 4.92, 17.24], [4.57, 7.38, 17.59], [5.27, 2.46, 17.59], [0.35, 2.46, 17.59], [9.49, 7.38, 17.59], [2.46, 0.0, 17.94], [7.38, 4.92, 17.94], [1.17, 8.32, 18.66], [8.67, 3.4, 18.66], [6.09, 6.44, 18.66], [3.75, 1.52, 18.66], [1.52, 3.85, 18.76], [3.4, 5.99, 18.76], [8.32, 8.78, 18.76], [6.44, 1.07, 18.76], [5.99, 3.75, 19.11], [1.07, 1.17, 19.11], [8.78, 6.09, 19.11], [3.85, 8.67, 19.11], [7.38, 7.38, 20.05], [7.38, 2.46, 20.05], [2.46, 2.46, 20.05], [2.46, 7.38, 20.05], [4.92, 0.35, 20.05], [0.0, 4.57, 20.05], [0.0, 9.49, 20.05], [4.92, 5.27, 20.05], [8.78, 1.17, 20.99], [3.85, 3.75, 20.99], [5.99, 8.67, 20.99], [1.07, 6.09, 20.99], [3.4, 1.07, 21.34], [1.52, 8.78, 21.34], [6.44, 5.99, 21.34], [8.32, 3.85, 21.34], [3.75, 6.44, 21.45], [6.09, 1.52, 21.45], [8.67, 8.32, 21.45], [1.17, 3.4, 21.45], [2.47, 4.91, 22.15], [7.36, 0.01, 22.15], [9.5, 2.45, 22.49], [0.35, 7.4, 22.53], [5.23, 7.41, 22.53], [4.56, 2.44, 22.49], [7.39, 4.95, 22.86], [2.49, 9.79, 22.87], [6.09, 3.45, 23.47], [3.73, 8.27, 23.74], [1.19, 1.46, 23.49], [8.67, 6.44, 23.73], [6.38, 8.82, 23.66], [8.31, 1.09, 23.63], [3.39, 3.81, 23.63], [1.52, 6.0, 23.68], [1.07, 8.65, 24.02], [5.98, 6.13, 23.99], [3.9, 1.12, 24.02], [8.8, 3.77, 24.02], [2.48, 2.35, 24.89], [2.42, 7.44, 25.19], [7.27, 7.55, 24.91], [7.35, 2.49, 24.86], [0.14, 5.27, 24.86], [4.81, 9.44, 25.18], [4.9, 4.64, 24.88], [-0.01, 0.33, 24.91], [3.64, 5.94, 25.79], [8.67, 8.75, 25.75], [1.19, 3.76, 25.73], [6.01, 1.18, 25.95], [6.44, 3.92, 26.09], [1.38, 1.17, 26.18], [3.18, 8.91, 26.43], [8.61, 1.61, 26.25], [1.0, 6.32, 26.49], [3.79, 3.27, 26.28], [6.13, 8.38, 26.32], [7.44, 9.76, 26.92], [2.57, 4.76, 26.96], [5.41, 2.67, 27.2], [0.29, 2.5, 27.1], [0.95, 4.21, 28.33], [8.73, 0.88, 49.2], [2.35, 2.33, 49.19], [1.28, 9.8, 48.68], [6.35, 9.65, 48.68], [8.76, 3.78, 48.5], [5.25, 2.36, 48.5], [7.62, 9.64, 46.47], [1.27, 1.23, 46.47], [0.22, 8.56, 46.04], [0.19, 3.68, 46.04], [7.62, 2.63, 45.59], [9.02, 6.15, 45.58], [1.54, 3.62, 43.76], [0.17, 0.08, 43.75], [8.94, 7.47, 43.27], [8.94, 2.55, 43.27], [6.49, 1.49, 42.78], [7.87, 5.01, 42.77], [0.44, 2.51, 40.97], [8.91, 8.82, 40.97], [2.92, 1.45, 40.48], [7.84, 1.45, 40.48], [5.39, 0.39, 40.0], [6.76, 3.91, 39.99], [9.18, 1.41, 38.19], [7.81, 7.72, 38.19], [1.81, 0.35, 37.7], [6.74, 0.35, 37.7], [9.21, 4.2, 37.21], [5.66, 2.81, 37.2], [8.08, 0.31, 35.41], [1.79, 1.7, 35.4], [0.71, 9.09, 34.92], [0.71, 4.17, 34.92], [8.1, 3.1, 34.43], [4.56, 1.71, 34.42], [6.97, 9.02, 32.6], [0.63, 0.57, 32.62], [9.47, 8.01, 32.08], [9.49, 3.07, 32.12], [6.96, 2.04, 31.75], [8.42, 5.52, 31.69], [0.93, 2.6, 29.92], [9.27, 9.24, 29.61], [8.22, 6.76, 29.44], [8.2, 1.91, 29.49], [5.8, 0.7, 29.32], [7.37, 4.36, 28.93], [3.81, 5.8, 49.2], [7.27, 7.26, 49.19], [6.2, 4.87, 48.68], [1.43, 4.73, 48.68], [3.84, 8.7, 48.5], [0.33, 7.28, 48.5], [2.7, 4.72, 46.47], [6.2, 6.15, 46.47], [5.14, 3.64, 46.04], [5.11, 8.6, 46.04], [2.7, 7.55, 45.59], [4.1, 1.23, 45.58], [6.46, 8.54, 43.76], [5.09, 5.0, 43.75], [4.02, 2.55, 43.27], [4.02, 7.47, 43.27], [1.57, 6.41, 42.78], [2.95, 0.09, 42.77], [5.36, 7.44, 40.97], [3.99, 3.9, 40.97], [7.84, 6.37, 40.48], [2.92, 6.37, 40.48], [0.47, 5.31, 40.0], [1.84, 8.83, 39.99], [4.26, 6.33, 38.19], [2.89, 2.8, 38.19], [6.73, 5.27, 37.7], [1.81, 5.27, 37.7], [4.29, 9.13, 37.21], [0.74, 7.73, 37.2], [3.16, 5.23, 35.41], [6.71, 6.62, 35.4], [5.63, 4.17, 34.92], [5.63, 9.09, 34.92], [3.18, 8.02, 34.43], [9.48, 6.63, 34.42], [2.07, 4.14, 32.61], [5.58, 5.5, 32.62], [4.52, 3.1, 32.15], [4.55, 7.97, 32.16], [2.07, 6.94, 31.61], [3.45, 0.54, 31.72], [5.75, 7.66, 29.72], [4.28, 4.3, 29.72], [3.41, 1.75, 29.48], [3.25, 6.83, 29.33], [0.73, 6.28, 28.62], [2.6, 9.24, 28.45]], "largest_force_eV_per_A": 0.036}, "notes_on_the_results": {"warnings": ["Sc₂O₃'s bare levels, and so the dipole, are those of its partly filled plane, and may be far from a real surface's. So may the line-up, where the crystals hardly bond.", "Alone, the slab of RuSb₂ has states deep in its gap, as a face that isn't fully reconstructed does. Its bare levels, the dipole and the work may therefore be far from a real surface's, and so may the line-up where the crystals hardly bond.", "The joined cell has next to no gap in r²SCAN, so the offsets depend on how the states there are filled."]}, "run_times": ["structure search with the learned potential PET-MAD and D3 (256 atoms): 902 s on 16 vCPUs (AMD EPYC).", "r²SCAN+rVV10 potentials and edges of a bulk crystal in our DFT code, 2 runs (6 to 40 atoms): 5 to 10 s each on 16 vCPUs (AMD EPYC, Intel Xeon).", "HSE06 band edges of a bulk crystal in our DFT code (40 atoms): 41 s on 60 vCPUs (AMD EPYC).", "HSE06 band edges of a bulk crystal in our DFT code (6 atoms): 38 s on 16 vCPUs (Intel Xeon).", "r²SCAN+rVV10 relaxation of a slab in our DFT code, 5 runs (96 to 256 atoms): 117 to 3,723 s each on 16 vCPUs (AMD EPYC, Intel Xeon).", "r²SCAN+rVV10 single point of a slab in our DFT code, 5 runs (96 to 256 atoms): 68 to 859 s each on 16 vCPUs (AMD EPYC, Intel Xeon)."]}